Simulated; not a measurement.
{"formula": "La6Mg23Ir", "space_group": "Fm-3m", "property": "plasma frequency and Fermi velocity", "method": {"name": "r²SCAN", "program": "The DFT code and BoltzTraP2 26.3.1", "known_error": "In our tests on 28 metals, its plasma frequencies missed the measured ones by 13% in the median and were mostly too high, most of all in the magnets Fe and FeSn, at 1.7 and 2.6 times the measured."}, "notes": ["BoltzTraP2 interpolated the bands from 1330 irreducible k-points. The sums over the Fermi surface are at 300 K, without spin–orbit coupling. The plasma frequency is Drude's, unscreened. All electrons are taken to have one mean free path λ, which isn't calculated. Correlations that make electrons heavier are left out."], "structure": {"cell": {"a": 14.648}, "sites": [["La", "24e", 0.3024, 0, 0], ["Mg", "4a", 0, 0, 0], ["Mg", "24d", 0, 0.25, 0.25], ["Mg", "32f", 0.1215, 0.1215, 0.1215], ["Mg", "32f", 0.3263, 0.3263, 0.3263], ["Ir", "4b", 0.5, 0.5, 0.5]], "relaxed_in": "r²SCAN", "starting_structure": "a guess, made by putting other elements into another crystal's structure, and relaxing or resizing it with learned potentials"}, "values": {"plasma_frequency_eV": 2.1, "rms_fermi_velocity_1e5_m_per_s": 2.25, "resistivity_times_mean_free_path_1e-16_ohm_m2": 27.6}, "ground_state": {"method": "r²SCAN", "program": "dft", "energy_above_hull_meV_per_atom": 0, "magnetic_order": "none"}, "notes_on_the_results": {"notes": ["On their own k-mesh, these sums have 0.87 states per eV and atom at the Fermi level."]}, "run_times": {"this_property": ["r²SCAN single point with band energies, 14 runs (30 atoms, 4×4×4 k-mesh): from 7 s (bands at 10 k-points) to 4.5 min (bands at 665 k-points) on 16 vCPUs, summing to 23 min.", "BoltzTraP2, band interpolation and Boltzmann transport, 7 runs (30 atoms): from 3 s (12 bands, 84 irreducible k-points) to 41 s (12 bands, 1,330 irreducible k-points) on 4 vCPUs (AMD EPYC), summing to 82 s.", "Together these used 6.2 vCPU-hours."]}}